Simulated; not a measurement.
{"series": "Thermal ALD from MoO2Br2 and N2H4", "what_changes": "the film or its face", "about": "These values are gathered from the members' own records, and the series may have further members that aren't given here. A pair of members is compared in the methods that have both. The methods disagree on it if two put it in opposite orders, each by more than any stated margin, and it's otherwise too close to tell if one is within that margin. Signs are counted likewise. A percentage is null where the mean size is within the margin. Agreement between methods doesn't show that they're right.", "quantities": [{"quantity": "the width of the film's window of self-limited growth up to 400 °C, in K (25 for each temperature in it)", "methods_and_checks": ["Our own mean-field simulations of thermal ALD on one face of the film, every 25 °C from 50 to 650 °C, with rate constants from plane-wave DFT: rev-vdW-DF2's structures and vibrations, and each functional's single points. Doses are 10 Pa of the precursor for 2 s and 100 Pa of each co-reactant for 10 s. optB88-vdW is close kin to rev-vdW-DF2, and RPBE has no dispersion, which can give a molecule a false barrier to landing. The model has only the film's own surface and buries free carbon only where a quantity says so, so it can miss the decomposition that ends a real window. It assumes that by-products never return, so that an uphill cycle can run, that a dose of Si or B limits itself, and that just one layer of a compound film can react in a cycle, and mixes freely. It also assumes that H and a co-reactant's own species don't crowd the precursor's, though in DFT's layers they do. Many windows rest on that, so a note gives rev-vdW-DF2's value with shared crowding where it differs. Each cycle has its own list of steps, whose choice can change a carbon-bearing precursor's growth hundreds of times, and decide whether there is any. A full layer can jam, since a step's products need their whole size in it, which can give a false lack of growth. Growth can be very sensitive to those sizes: making one residue 7% smaller cut one cycle's a hundredfold, and giving fragments that differ only in H their own sizes, in place of one, moved some onsets by over 200 K, in several functionals alike. Growth counts as the film's where it's near its composition, the precursor doesn't go on depositing with its residues, and no one foreign solid stays favoured, with over one atom a nm² of its foreign elements on the face, through all the doses (in unlimited growth, the precursor's) of the last cycle, or of most of the last ones where they swing. One usually is after some dose, so a real film may be impure. Growth doesn't count as self-limited where a longer dose of the precursor, or of a co-reactant with Al or Zn, was found to raise the deposit steeply, to several layers. All four functionals put every checked deposition from a halide, a carbonyl or RuO4 too far uphill, by about half of its enthalpy's mean size, so a lack of growth, or etching, may be false even where they agree. This model missed our pass mark against published processes (70% of each outcome right, and temperatures within 50 K, better than guessing their median and 75% in order). So did an earlier version, whose cases guided its changes. It ran at its own doses, on flat faces, and is fitted to no case, but wasn't built blind to any. Growth counted, self-limited or not, at any temperature that the paper tried, unless one foreign solid stayed favoured. The figures are rev-vdW-DF2's. Its new cases are too few for a pass. Of 6 processes that grew the metal, it grew it in 3, but all of those are just old cases with one more dose. In 6 that grew an oxide or a nitride, it grew no metal, but nothing else either. For 7 precursors, its temperatures of decomposition were a mean 219 K from the published ones (42% of the absolute temperature; +162 K with its sign), or 120 K (23%; +40 K) if their carbon can become graphite, against 85 K for guessing their median. Many of the published ones are only upper bounds, and one is disputed. On the old cases, which are no test of the changes, it grew the metal in 19 of the 24 that did (RPBE in 4, and rev-vdW-DF2 in 2 if every adsorbate crowds every other), and wrongly in 3 of the 11 that didn't. It was off by 78 K (16%; +58 K) in 18 lowest reported temperatures of growth, against 47 K for guessing, and by 267 K (50%; +255 K) in 8 of decomposition, or 126 K (24%; +37 K) with graphite, against 86 K. Temperatures outside 50 to 650 °C count as those ends, and without graphite 9 of the 15 precursors didn't decompose below 650 °C. Most of the processes that grew the metal burn the ligands of Ru, Rh or Ir, and none confirms the model's growth from a chloride, or of a silicide or an aluminide. The model also missed our pass mark on published processes for Co, Cu, Ni, Pt, W and four nitrides, with no silicide or aluminide among them. They were listed beforehand, but the model was then changed after runs on closely related cycles, and a few weren't calculated. In rev-vdW-DF2 it grew the metal in 13 of 15 that did (7 if every adsorbate crowds every other, and 4 in RPBE), though two of those were only a Cu precursor's own decomposition. The count stayed at 13 until more of nitrogen's steps were added, which made it 14, but that came after these results had been seen, so the gain is no test. It grew the metal in just 2 of 12 more that had been set aside as poorer tests. It grew a conducting nitride in 2 of 10 that did, and only from 450 °C. Of 28 that gave an oxide, another nitride or nothing, it wrongly grew the conductor in 11 (4 with that crowding), and nothing in 14. With O₂ or O₃ as the only co-reactant, all 12 processes of Co, Cu, Ni and W really gave oxides, but it gave the metal in 7. It was off by a mean 122 K (23% of the absolute temperature; +89 K with its sign) in 11 lowest reported temperatures of growth, most of all on the nitrides, against 79 K for guessing their median. In 11 temperatures of decomposition, many only bounds and none on Cu or Ni, it was off by 264 K (51%; +264 K), or 135 K (26%; +84 K) with graphite, against 66 K. Those figures count as 650 °C the 2 that didn't grow below that, and the 7 that didn't decompose (1 with graphite)."], "members": [{"member": "Mo(110)", "note": "Near or below the simulated amounts of NH*, N* and O*, DFT's layers rebuild the face or react, so their saturation is unsure, and a real face may go on reacting.", "rev-vdW-DF2": 0.0, "r²SCAN+rVV10": 0.0, "optB88-vdW": 0.0, "RPBE": 0.0}, {"member": "Mo(111)", "note": "With shared crowding, 100 K. MoO2Br leaves as fast as its vapour pressure in the model allows at 525 to 550 °C in r²SCAN+rVV10; 500 to 525 °C in optB88-vdW. That rate is an upper bound, and the pressure can be several powers of ten off, so any etching, onset or end of growth there is unsure. In rev-vdW-DF2 at 250 to 650 °C the cycles leave over 1.5 units of adsorbed oxide on each nm². Its crowding is from DFT's layers, which from 5 or 6 units a nm² are two storeys of linked oxide, so a real face may go on oxidising. Those curves are unsure among O*, and any oxyhalides keep their footprints. Near or below the simulated amounts of N*, DFT's layers rebuild the face or react, so their saturation is unsure, and a real face may go on reacting.", "rev-vdW-DF2": 0.0, "r²SCAN+rVV10": 0.0, "optB88-vdW": 0.0, "RPBE": 0.0}, {"member": "Mo(321)", "note": "In the model all sites are alike, and each fragment and top has the best place that was found, so on this face every site can act as the step's edge, and the terraces have no paths of their own. Near or below the simulated amounts of N* and O*, DFT's layers rebuild the face or react, so their saturation is unsure, and a real face may go on reacting.", "rev-vdW-DF2": 0.0, "r²SCAN+rVV10": 0.0, "optB88-vdW": 0.0, "RPBE": 0.0}, {"member": "β-Mo₂N(001)", "note": "On a nitride the model has only some of the states through which a real cycle may run, and the metal has to lose its halogens and organic ligands before it joins the film. That can decide the outcome, so a lack of growth may be false. In rev-vdW-DF2 a deposit of another composition grows at 350 to 650 °C, which doesn't count as the film. At 350 °C the solids gain 1.0 N for each Mo. MoO2Br or MoOBr2 leaves as fast as its vapour pressure in the model allows at 475 °C in rev-vdW-DF2; 375 and 500 to 550 °C in r²SCAN+rVV10; 500 to 525 °C in optB88-vdW. That rate is an upper bound, and the pressure can be several powers of ten off, so any etching, onset or end of growth there is unsure. Near or below the simulated amounts of N*, DFT's layers rebuild the face or react, so their saturation is unsure, and a real face may go on reacting.", "rev-vdW-DF2": 0.0, "r²SCAN+rVV10": 0.0, "optB88-vdW": 0.0, "RPBE": 0.0}], "agreement": {"margin": 25.0, "all methods but RPBE": {"on_each_member's_sign": {"agree": 0, "disagree": 0, "too_close_to_tell": 4}, "on_each_pair's_order": {"agree": 0, "disagree": 0, "too_close_to_tell": 6}}, "all methods": {"on_each_member's_sign": {"agree": 0, "disagree": 0, "too_close_to_tell": 4}, "on_each_pair's_order": {"agree": 0, "disagree": 0, "too_close_to_tell": 6}}, "r²SCAN+rVV10 against rev-vdW-DF2": {"on_each_member's_sign": {"agree": 0, "disagree": 0, "too_close_to_tell": 4}, "on_each_pair's_order": {"agree": 0, "disagree": 0, "too_close_to_tell": 6}, "mean_difference": 0.0, "mean_absolute_difference_as_percent_of_the_mean_size": null, "mean_absolute_difference_in_changes_between_members_as_percent_of_their_mean_size": null}, "optB88-vdW against rev-vdW-DF2": {"on_each_member's_sign": {"agree": 0, "disagree": 0, "too_close_to_tell": 4}, "on_each_pair's_order": {"agree": 0, "disagree": 0, "too_close_to_tell": 6}, "mean_difference": 0.0, "mean_absolute_difference_as_percent_of_the_mean_size": null, "mean_absolute_difference_in_changes_between_members_as_percent_of_their_mean_size": null}, "RPBE against rev-vdW-DF2": {"on_each_member's_sign": {"agree": 0, "disagree": 0, "too_close_to_tell": 4}, "on_each_pair's_order": {"agree": 0, "disagree": 0, "too_close_to_tell": 6}, "mean_difference": 0.0, "mean_absolute_difference_as_percent_of_the_mean_size": null, "mean_absolute_difference_in_changes_between_members_as_percent_of_their_mean_size": null}}}]}